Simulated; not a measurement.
{"formula": "Ra2ZnTeO6", "space_group": "Fm-3m", "property": "Bader charges", "method": {"name": "r²SCAN, with Bader's analysis of the density", "program": "our DFT code", "known_error": "In our tests on over 100 crystals, our DFT code's and VASP's mean charges of an element differed by 0.01 e in the median, and by about 0.3 e at most, in perchlorates, where our DFT code's match a calculation with all the electrons."}, "notes": ["A Bader charge is not an oxidation state: in a salt it's usually smaller, and in an alloy it also counts how the atoms share the space.", "Our own script averages the atoms' charges, and gives any maximum of the density on a bond between two like atoms of a non-metal or metalloid to those atoms.", "The values leave out spin–orbit coupling.", "The remaining notes are on the crystal's structure and ground state.", "Nearly all the compounds of Ra from which the hull is built are copies of like elements' compounds, so a missing competing phase is likelier than usual.", "The gap of an oxide of Zn, Cd, In or tetravalent Sn in r²SCAN is often half the real one."], "structure": {"cell": {"a": 8.279}, "sites": [["Ra", "8c", 0.25, 0.25, 0.25], ["Zn", "4a", 0, 0, 0], ["Te", "4b", 0.5, 0.5, 0.5], ["O", "24e", 0.2638, 0, 0]], "relaxed_in": "r²SCAN", "starting_structure": "a guess, made by putting other elements into another crystal's structure, with its cell estimated from like compounds, by learned potentials and a fit to DFT's volumes"}, "values": {"mean_charges_e": {"Ra": 1.63, "Zn": 1.42, "Te": 3.31, "O": -1.33}, "mean_basin_volumes_Å3": {"Ra": 23.7, "Zn": 9.3, "Te": 8.6, "O": 12.8}}, "ground_state": {"method": "r²SCAN", "program": "our DFT code", "energy_above_hull_meV_per_atom": 0, "magnetic_order": "none"}, "run_times": {"this_property": ["Our DFT code, r²SCAN single point with Bader charges (10 atoms, 7×7×7 k-mesh): 16 s on 4 vCPUs (Intel Xeon)."]}}